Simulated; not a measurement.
{"material": "P-42₁m BaS₃(100) on P6₃mc InN(0001)A", "family": "junctions of semiconductors and insulators", "design": {"substrate": "InN", "film": "BaS3", "fit": 1}, "method": "One abrupt interface between two stoichiometric slabs in vacuum, at 0 K, with the film strained to the substrate. Indices are on the axes of each space group's standard setting. Each crystal was relaxed beforehand in r²SCAN+rVV10 in VASP. The learned potential PET-MAD ranked its faces and endings, and with D3 chose the arrangement, and but for magnetic metals and some other magnets set the film's thinning and inner displacements and each slab's far face, which DFT holds as they are. r²SCAN+rVV10 in our DFT code (PAW, 480 eV, dipole correction) relaxed up to 6 Å on each side of the interface, and the same atoms of each slab alone, for up to three pairs of endings. The values are those of the pair with the highest work of separation less the cost of its two cuts, which is the potential's less what the bare slabs gain in DFT. Band edges are those of the unstrained bulk crystals in HSE06, plus any spin–orbit shift, lined up by the atoms' potentials in each slab's middle, and followed to the interface along any field there. The spin–orbit shifts of InN are HSE06's own, on that build. They're how far the whole zone's edges move, against the mean potential, when the coupling is turned on. The spin–orbit shifts of BaS₃ are from r²SCAN in VASP. A bare slab's levels follow its field only until a band edge reaches the Fermi level, but the dipole follows it all the way, as the joined cell's levels do.", "check_against_measurements": {"summary": "The valence offsets were compared with published measurements on 103 pairs, whatever face was measured, and the conduction offsets on 40, many of them derived from measured gaps. They were 0.91 and 0.93 eV off (root mean square). Half of the valence offsets were within 0.38 eV, but 19 missed by over 1 eV, and the worst by 3.9 eV. Sorted afterwards, those with a face that is said to be made neutral by a partly filled plane, or with a warning of a field, did no better than predicting no change, and those with a gap of over 6 eV were about 1.2 eV off. The work and the dipole are unchecked. About a fifth of the library was added after this comparison: most of its magnets, ordered alloys and semimetals, every crystal of over 24 atoms, and those with Pr, Nd or a noble gas.", "properties": {"valence offset": {"bar": "missed, with a mean error in a change of 0.92 eV, against a bar of 0.35 and 1.76 for predicting no change", "least_change_taken_as_resolved": "0.95 eV"}, "conduction offset": {"bar": "missed, with a mean error in a change of 0.70 eV, against a bar of 0.35 and 1.42 for predicting no change", "least_change_taken_as_resolved": "0.95 eV"}}}, "warnings": ["Nothing tests how far the two crystals would react in time, or whether this interface could be grown. Other faces, endings or oxygen contents can give very different values."], "caution": "Some of these results are doubtful; see the notes after them.", "substrate": {"formula": "InN", "space_group": "P6_3mc", "lattice_lengths_A": [3.54, 3.54, 5.723], "face": "(0001)A", "cells_in_the_ending": 4, "outer_planes_before_relaxing": "N, In₄ at 2.2 Å, N₄ at 2.9 Å", "on_the_relaxed_bare_face": "each element's outermost atom lies at a depth of 0.0 Å for N and 1.2 Å for In", "hse06_gap_eV": 0.68, "r2scan_rvv10_gap_without_spin_orbit_coupling_eV": 0.04, "spin_orbit_coupling_included": true, "bare_ionisation_energy_eV": null, "bare_electron_affinity_eV": null}, "film": {"formula": "BaS3", "space_group": "P-42_1m", "lattice_lengths_A": [6.869, 6.869, 4.164], "face": "(100)", "cells_in_the_ending": 1, "outer_planes_before_relaxing": "S, BaS at 1.2 Å, S at 2.5 Å", "on_the_relaxed_bare_face": "each element's outermost atom lies at a depth of 0.0 Å for S and 1.4 Å for Ba", "note": "The lattice lengths are the unstrained crystal's, and the bare levels the strained film's.", "hse06_gap_eV": 2.45, "r2scan_rvv10_gap_without_spin_orbit_coupling_eV": 1.77, "spin_orbit_coupling_included": true, "bare_ionisation_energy_eV": 5.91, "bare_electron_affinity_eV": 3.46}, "fit": "3 cells of BaS₃(100) on 8 of InN(0001)A, with [010] along [11-20], in 86.8 Å² and 200 atoms; the film is strained by +3.1% and −1.8% in the plane and −1.2% along its normal", "values": {"valence_offset_eV": -0.23, "conduction_offset_eV": 1.54, "work_of_separation_J_per_m2": 1.36, "shortest_distance_across_A": 1.61, "interface_dipole_eV": -0.62, "alignment": "straddling (type I), with the lower conduction edge in InN and the higher valence edge in InN"}, "standard_errors": {"valence_offset_eV": 0.06, "conduction_offset_eV": 0.06, "interface_dipole_eV": 0.06}, "definitions": {"valence_offset_eV": "The film's valence edge less the substrate's.", "conduction_offset_eV": "The film's conduction edge less the substrate's.", "work_of_separation_J_per_m2": "The energy to part the interface into two relaxed slabs, with the film still strained.", "shortest_distance_across_A": "The shortest distance between an atom of the substrate and one of the film.", "interface_dipole_eV": "How far joining raises the film's levels against the substrate's, from where a common vacuum level puts them.", "standard_errors": "Rough allowances for tied endings, a field in a slab, charge in r²SCAN's bands or a semimetal's gap on the k-mesh. They aren't statistical, and leave out the method's own error."}, "search": ["the learned potential PET-MAD, with D3's dispersion, relaxed 32 placings of 2 pairs of endings, and has a work of separation of 1.41 J/m² for this one", "InN(0001)A is made neutral by a partly filled outer plane, and ends, before relaxing and in 4 cells of its face, in N, In₄ at 2.2 Å, N₄ at 2.9 Å", "BaS₃ ends, before relaxing and in one cell of its face, in S, BaS at 1.2 Å, S at 2.5 Å"], "other_endings": ["in the same DFT with InN ending in In₃, N₄ at 0.7 Å, In₄ at 2.9 Å, which ranks 0.80 J/m² behind: valence offset +0.25 eV, conduction offset +2.02 eV, dipole +1.16 eV and work of separation 0.87 J/m², with Ba–N nearest across (its joined cell's furthest atom, of Ba, moved 2.95 Å; less sure, for a field in a slab, states deep in a bare slab's gap, a rearranged joined cell and the start of a reaction or of mixing)"], "bonding": "shortest distance across 1.61 Å (S–N, the film's atom first); contacts within 1.17 times their covalent radii and 0.7 Å of both atoms' shortest: S–N 2.3 per nm² at 1.61–1.75 Å, S–In 2.3 per nm² at 2.66–2.71 Å", "structure": {"cell_A": [[7.081, 0.0, 0.0], [0.0, 12.264, 0.0], [0.0, 0.0, 56.0]], "symbols": "N N N In In In In N N N N In In In In N N N N In In In In N N N N In In In In N N N N In In In In N N N N In In In In N N N N In In In In N N N N In In In In N N N N In In In In N N N N In In In In N N N N In In In In N N N N In In In In N N N N In In In In N N N N In In In In N N N N In In In In N N N N In In In In N S Ba S S S Ba S S S Ba S S S Ba S S S Ba S S S Ba S S S Ba S S S Ba S S S Ba S S S Ba S S S Ba S S S Ba S S S Ba S S S Ba S S S Ba S S S Ba S S S Ba S S S Ba S S", "substrate_atoms": 128, "positions_from_the_learned_potential_A": [[1.8, 5.08, 6.82], [3.54, 2.08, 6.81], [5.28, 5.09, 6.81], [5.12, 0.9, 7.43], [3.54, 4.08, 7.39], [1.97, 0.91, 7.43], [7.08, 4.3, 7.43], [5.32, 1.03, 9.58], [3.54, 4.09, 9.61], [1.76, 1.03, 9.59], [0.0, 4.07, 9.58], [1.79, 5.1, 10.26], [3.54, 2.06, 10.27], [5.29, 5.1, 10.26], [0.0, 2.04, 10.28], [1.77, 5.11, 12.43], [3.54, 2.04, 12.43], [5.31, 5.11, 12.43], [7.08, 2.04, 12.43], [5.31, 1.02, 13.13], [3.54, 4.09, 13.13], [1.77, 1.02, 13.13], [7.08, 4.09, 13.13], [5.31, 1.02, 15.29], [3.54, 4.09, 15.29], [1.77, 1.02, 15.29], [7.08, 4.09, 15.29], [1.77, 5.11, 15.99], [3.54, 2.04, 15.99], [5.31, 5.11, 15.99], [7.08, 2.04, 15.99], [1.77, 5.11, 18.15], [3.54, 2.04, 18.15], [5.31, 5.11, 18.15], [7.08, 2.04, 18.15], [5.31, 1.02, 18.85], [3.54, 4.09, 18.85], [1.77, 1.02, 18.85], [7.08, 4.09, 18.85], [5.31, 1.02, 21.02], [3.54, 4.09, 21.02], [1.77, 1.02, 21.02], [7.08, 4.09, 21.02], [1.77, 5.11, 21.71], [3.54, 2.04, 21.71], [5.31, 5.11, 21.71], [7.08, 2.04, 21.71], [1.77, 5.11, 23.86], [3.53, 2.02, 23.91], [5.33, 5.09, 23.87], [7.06, 2.03, 23.88], [5.31, 1.03, 24.62], [3.54, 4.07, 24.49], [1.73, 1.04, 24.6], [0.01, 4.06, 24.53], [5.28, 1.01, 26.82], [3.53, 4.11, 26.64], [1.62, 1.06, 26.8], [0.06, 4.11, 26.68], [1.79, 5.1, 27.27], [3.44, 2.04, 27.32], [5.32, 4.99, 27.44], [6.93, 2.19, 27.72], [5.58, 3.53, 29.01], [5.34, 11.22, 6.82], [0.0, 8.21, 6.81], [1.74, 11.22, 6.81], [1.58, 7.03, 7.43], [0.0, 10.22, 7.39], [5.51, 7.04, 7.43], [3.54, 10.44, 7.43], [1.78, 7.16, 9.58], [7.08, 10.22, 9.61], [5.3, 7.16, 9.59], [3.54, 10.2, 9.58], [5.33, 11.23, 10.26], [0.0, 8.2, 10.27], [1.75, 11.23, 10.26], [3.54, 8.17, 10.28], [5.31, 11.24, 12.43], [-0.0, 8.18, 12.43], [1.77, 11.24, 12.43], [3.54, 8.18, 12.43], [1.77, 7.15, 13.13], [7.08, 10.22, 13.13], [5.31, 7.15, 13.13], [3.54, 10.22, 13.13], [1.77, 7.15, 15.29], [7.08, 10.22, 15.29], [5.31, 7.15, 15.29], [3.54, 10.22, 15.29], [5.31, 11.24, 15.99], [-0.0, 8.18, 15.99], [1.77, 11.24, 15.99], [3.54, 8.18, 15.99], [5.31, 11.24, 18.15], [-0.0, 8.18, 18.15], [1.77, 11.24, 18.15], [3.54, 8.18, 18.15], [1.77, 7.15, 18.85], [7.08, 10.22, 18.85], [5.31, 7.15, 18.85], [3.54, 10.22, 18.85], [1.77, 7.15, 21.02], [7.08, 10.22, 21.02], [5.31, 7.15, 21.02], [3.54, 10.22, 21.02], [5.31, 11.24, 21.71], [-0.0, 8.18, 21.71], [1.77, 11.24, 21.71], [3.54, 8.18, 21.71], [5.31, 11.26, 23.9], [7.08, 8.2, 23.95], [1.77, 11.26, 23.9], [3.56, 8.17, 23.89], [1.79, 7.14, 24.47], [0.0, 10.28, 24.55], [5.31, 7.11, 24.51], [3.54, 10.23, 24.52], [1.79, 7.15, 26.69], [0.03, 10.26, 26.82], [5.35, 7.07, 26.74], [3.53, 10.16, 26.69], [5.28, 11.22, 27.42], [0.01, 8.18, 27.05], [1.84, 11.29, 27.43], [3.56, 8.14, 27.31], [4.75, 10.92, 29.51], [6.97, 2.69, 49.19], [1.84, 0.58, 47.73], [5.64, 3.8, 48.08], [4.29, 2.68, 46.88], [0.61, 2.56, 45.68], [5.41, 0.56, 44.56], [1.89, 1.43, 44.49], [3.17, 2.56, 43.33], [6.73, 2.72, 42.33], [1.9, 0.62, 41.13], [5.44, 3.86, 41.15], [4.18, 2.75, 39.94], [0.62, 2.59, 38.93], [5.46, 0.6, 37.74], [1.92, 1.45, 37.76], [3.17, 2.56, 36.54], [6.73, 2.72, 35.54], [1.88, 0.64, 34.38], [5.38, 3.84, 34.44], [4.08, 2.76, 33.21], [0.79, 2.6, 31.82], [5.59, 0.65, 31.26], [1.16, 1.63, 29.97], [4.11, 2.83, 29.55], [6.97, 6.77, 49.19], [1.84, 4.67, 47.73], [5.64, 7.89, 48.08], [4.29, 6.77, 46.88], [0.61, 6.65, 45.68], [5.41, 4.65, 44.56], [1.89, 5.51, 44.49], [3.17, 6.65, 43.33], [6.73, 6.81, 42.33], [1.9, 4.71, 41.13], [5.44, 7.95, 41.15], [4.18, 6.84, 39.94], [0.62, 6.68, 38.93], [5.46, 4.69, 37.74], [1.92, 5.54, 37.76], [3.17, 6.65, 36.54], [6.73, 6.81, 35.54], [1.88, 4.72, 34.39], [5.45, 7.98, 34.39], [4.12, 6.92, 33.17], [0.94, 6.72, 31.64], [5.58, 4.73, 31.34], [2.16, 5.72, 30.25], [3.78, 6.85, 29.55], [6.97, 10.86, 49.19], [1.84, 8.76, 47.73], [5.64, 11.98, 48.08], [4.29, 10.86, 46.88], [0.61, 10.74, 45.68], [5.41, 8.74, 44.56], [1.89, 9.6, 44.49], [3.17, 10.74, 43.33], [6.73, 10.9, 42.33], [1.9, 8.8, 41.13], [5.44, 12.04, 41.15], [4.18, 10.93, 39.94], [0.62, 10.77, 38.93], [5.46, 8.78, 37.74], [1.92, 9.63, 37.76], [3.17, 10.74, 36.54], [6.73, 10.9, 35.54], [1.9, 8.8, 34.45], [5.42, 12.03, 34.4], [4.12, 10.92, 33.2], [0.85, 10.7, 32.1], [5.53, 8.94, 31.21], [1.96, 9.8, 30.59], [3.22, 11.44, 29.74]], "relaxed_positions_A": [[1.8, 5.08, 6.82], [3.54, 2.08, 6.81], [5.28, 5.09, 6.81], [5.12, 0.9, 7.43], [3.54, 4.08, 7.39], [1.97, 0.91, 7.43], [7.08, 4.3, 7.43], [5.32, 1.03, 9.58], [3.54, 4.09, 9.61], [1.76, 1.03, 9.59], [0.0, 4.07, 9.58], [1.79, 5.1, 10.26], [3.54, 2.06, 10.27], [5.29, 5.1, 10.26], [0.0, 2.04, 10.28], [1.77, 5.11, 12.43], [3.54, 2.04, 12.43], [5.31, 5.11, 12.43], [7.08, 2.04, 12.43], [5.31, 1.02, 13.13], [3.54, 4.09, 13.13], [1.77, 1.02, 13.13], [7.08, 4.09, 13.13], [5.31, 1.02, 15.29], [3.54, 4.09, 15.29], [1.77, 1.02, 15.29], [7.08, 4.09, 15.29], [1.77, 5.11, 15.99], [3.54, 2.04, 15.99], [5.31, 5.11, 15.99], [7.08, 2.04, 15.99], [1.77, 5.11, 18.15], [3.54, 2.04, 18.15], [5.31, 5.11, 18.15], [7.08, 2.04, 18.15], [5.31, 1.02, 18.85], [3.54, 4.09, 18.85], [1.77, 1.02, 18.85], [7.08, 4.09, 18.85], [5.31, 1.02, 21.02], [3.54, 4.09, 21.02], [1.77, 1.02, 21.02], [7.08, 4.09, 21.02], [1.77, 5.11, 21.71], [3.54, 2.04, 21.71], [5.31, 5.11, 21.71], [7.08, 2.04, 21.71], [1.77, 5.13, 23.87], [3.52, 2.01, 23.9], [5.33, 5.1, 23.85], [7.05, 2.02, 23.87], [5.31, 1.01, 24.63], [3.55, 4.08, 24.47], [1.72, 1.02, 24.62], [0.01, 4.06, 24.52], [5.28, 0.99, 26.82], [3.54, 4.08, 26.61], [1.63, 1.04, 26.83], [0.06, 4.09, 26.66], [1.8, 5.12, 27.17], [3.45, 2.04, 27.34], [5.32, 5.02, 27.42], [6.92, 2.19, 27.69], [5.6, 3.53, 29.01], [5.34, 11.22, 6.82], [0.0, 8.21, 6.81], [1.74, 11.22, 6.81], [1.58, 7.03, 7.43], [0.0, 10.22, 7.39], [5.51, 7.04, 7.43], [3.54, 10.44, 7.43], [1.78, 7.16, 9.58], [7.08, 10.22, 9.61], [5.3, 7.16, 9.59], [3.54, 10.2, 9.58], [5.33, 11.23, 10.26], [0.0, 8.2, 10.27], [1.75, 11.23, 10.26], [3.54, 8.17, 10.28], [5.31, 11.24, 12.43], [0.0, 8.18, 12.43], [1.77, 11.24, 12.43], [3.54, 8.18, 12.43], [1.77, 7.15, 13.13], [7.08, 10.22, 13.13], [5.31, 7.15, 13.13], [3.54, 10.22, 13.13], [1.77, 7.15, 15.29], [7.08, 10.22, 15.29], [5.31, 7.15, 15.29], [3.54, 10.22, 15.29], [5.31, 11.24, 15.99], [0.0, 8.18, 15.99], [1.77, 11.24, 15.99], [3.54, 8.18, 15.99], [5.31, 11.24, 18.15], [0.0, 8.18, 18.15], [1.77, 11.24, 18.15], [3.54, 8.18, 18.15], [1.77, 7.15, 18.85], [7.08, 10.22, 18.85], [5.31, 7.15, 18.85], [3.54, 10.22, 18.85], [1.77, 7.15, 21.02], [7.08, 10.22, 21.02], [5.31, 7.15, 21.02], [3.54, 10.22, 21.02], [5.31, 11.24, 21.71], [0.0, 8.18, 21.71], [1.77, 11.24, 21.71], [3.54, 8.18, 21.71], [5.32, 11.24, 23.9], [7.06, 8.2, 23.87], [1.75, 11.24, 23.9], [3.54, 8.16, 23.88], [1.74, 7.18, 24.54], [-0.0, 10.21, 24.64], [5.32, 7.13, 24.56], [3.53, 10.21, 24.53], [1.69, 7.18, 26.73], [0.02, 10.17, 26.85], [5.32, 7.07, 26.72], [3.51, 10.15, 26.7], [5.28, 11.18, 27.41], [-0.06, 8.1, 27.69], [1.8, 11.24, 27.43], [3.53, 8.09, 27.3], [4.74, 11.03, 29.52], [7.08, 2.76, 49.21], [1.95, 0.66, 47.75], [5.75, 3.88, 48.1], [4.4, 2.76, 46.9], [0.72, 2.64, 45.7], [5.52, 0.64, 44.58], [2.0, 1.5, 44.51], [3.28, 2.64, 43.35], [6.84, 2.8, 42.35], [2.01, 0.7, 41.15], [5.54, 3.94, 41.17], [4.28, 2.83, 39.96], [0.73, 2.67, 38.95], [5.56, 0.68, 37.76], [2.03, 1.53, 37.79], [3.28, 2.64, 36.57], [6.84, 2.8, 35.56], [1.99, 0.71, 34.35], [5.53, 3.95, 34.43], [4.23, 2.87, 33.22], [0.87, 2.6, 31.83], [5.6, 0.75, 31.2], [1.22, 1.67, 29.97], [4.06, 2.91, 29.57], [7.08, 6.85, 49.21], [1.95, 4.75, 47.75], [5.75, 7.97, 48.1], [4.4, 6.85, 46.9], [0.72, 6.73, 45.7], [5.52, 4.73, 44.58], [2.0, 5.59, 44.51], [3.28, 6.73, 43.35], [6.84, 6.89, 42.35], [2.01, 4.79, 41.15], [5.54, 8.03, 41.17], [4.28, 6.92, 39.96], [0.73, 6.76, 38.95], [5.56, 4.77, 37.76], [2.03, 5.62, 37.79], [3.28, 6.73, 36.57], [6.84, 6.89, 35.56], [1.99, 4.81, 34.29], [5.58, 8.07, 34.4], [4.29, 7.0, 33.17], [1.01, 6.83, 31.95], [5.72, 4.82, 31.24], [2.22, 5.75, 30.61], [3.78, 6.85, 29.63], [7.08, 10.94, 49.21], [1.95, 8.83, 47.75], [5.75, 12.06, 48.1], [4.4, 10.94, 46.9], [0.72, 10.81, 45.7], [5.52, 8.82, 44.58], [2.0, 9.68, 44.51], [3.28, 10.82, 43.35], [6.84, 10.97, 42.35], [2.01, 8.88, 41.15], [5.54, 12.12, 41.17], [4.28, 11.0, 39.96], [0.73, 10.85, 38.95], [5.56, 8.86, 37.76], [2.03, 9.7, 37.79], [3.28, 10.82, 36.57], [6.84, 10.97, 35.56], [2.02, 8.87, 34.38], [5.53, 12.1, 34.41], [4.26, 10.98, 33.2], [0.87, 10.82, 32.18], [5.68, 8.98, 31.08], [2.05, 9.8, 30.82], [3.21, 11.49, 29.79]], "largest_force_eV_per_A": 0.063}, "notes_on_the_results": {"warnings": ["The slab of InN carries a field, by which its levels are put 0.39 eV lower at the interface than in its middle. The values are less sure for that.", "InN's bare levels, and so the dipole, are those of its partly filled plane, and may be far from a real surface's. So may the line-up, where the crystals hardly bond.", "r²SCAN all but closes InN's gap, so its edges are less sure.", "The joined cell has next to no gap in r²SCAN, so the offsets depend on how the states there are filled.", "The joined cell has rearranged, moving an atom of N in InN by 3.1 Å and an atom of S in BaS₃ by 1.3 Å, and another search could end elsewhere.", "The crystals have begun to react or mix, and the values include that. These atoms have lost at least half of their shortest bonds to their own crystal, and are bonded to the other: 1 S of BaS₃ (from S to In) and 1 S of BaS₃ (from S to N).", "Alone, the slab of InN has rearranged, moving an atom of N by 2.2 Å. Its bare levels are that slab's, and the work is measured against it.", "The comparison with measurements had no search of the whole zone, and took every spin–orbit shift from r²SCAN, so it doesn't test how the edges of InN are found here."], "why_null": "Values of bare_ionisation_energy_eV and bare_electron_affinity_eV that aren't known to be sound are left out."}, "run_times": ["structure search with the learned potential PET-MAD and D3 (200 atoms): 657 s on 16 vCPUs (AMD EPYC).", "r²SCAN+rVV10 potentials and edges of a bulk crystal in our DFT code, 2 runs (4 to 8 atoms): 4 to 10 s each on 16 vCPUs (AMD EPYC, Intel Xeon).", "HSE06 band edges of a bulk crystal in our DFT code, 2 runs (4 to 8 atoms): 6 to 15 s each on 16 vCPUs (AMD EPYC, Intel Xeon).", "r²SCAN+rVV10 relaxation of a slab in our DFT code, 5 runs (72 to 200 atoms): 72 to 2,926 s each on 16 vCPUs (Intel Xeon).", "r²SCAN+rVV10 single point of a slab in our DFT code, 5 runs (72 to 200 atoms): 88 to 469 s each on 16 vCPUs (AMD EPYC, Intel Xeon).", "HSE06 band edges of InN, at listed points and over the zone, in our DFT code (4 atoms): 10 s on 16 vCPUs (AMD EPYC).", "HSE06 band edges of InN over the zone, without and with spin–orbit coupling, each started from r²SCAN, in our DFT code (4 atoms): 100 s on 16 vCPUs (Intel Xeon).", "HSE06 band edges of BaS₃, at listed points and over the zone, in our DFT code (8 atoms): 15 s on 16 vCPUs (AMD EPYC)."]}